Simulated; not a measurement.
{"title": "Diffusion of Ti through hexagonal MoC, as an interstitial", "series": ["Guests in hexagonal MoC, between the sites", "Ti in conducting carbides, between the sites"], "method": "Plane-wave PAW DFT in our DFT code, in a neutral periodic cell of the ideal crystal, of fixed size, at 0 K, with no zero-point energy or spin–orbit coupling. The learned potential PET-OMat-S 1.0 proposed starting structures, and gives none of the values. r²SCAN relaxed them with quicker settings: a 2×2×2 k-mesh, a smearing of 0.2 eV, coarser grids, larger cores for a host's late metals, and plane waves that fade out around 390 eV. r²SCAN's energies are single points at those structures, on a 6×6×6 mesh (interpolated from a coarser one) with that cutoff at 450 eV and a search for lower electronic and magnetic states, and are extrapolated from a smearing of 0.1 eV to none. PBEsol, RPBE and optB86b-vdW gave single points on the coarse mesh, with spin only where r²SCAN has moments and with those structures stretched to each one's own lattice, and take r²SCAN's correction for the mesh. HSE06 did likewise at r²SCAN's lattice, for r²SCAN's lowest form and highest saddle alone, though a hybrid on so coarse a mesh is unreliable in a conductor.", "search": "The potential found 15 forms and tried 56 paths between them. r²SCAN then made 29 relaxations, screened the saddles that could matter by single points, and made 16 climbing-image elastic bands, from bent starts. No saddle's vibrations were calculated. The search lets the guest push out a host atom that stays near, but adds no other defect to the ideal crystal. This is diffusion through the perfect lattice, while in a real film grain boundaries are often much faster.", "definitions": "The migration barrier is the highest saddle of the lowest path found on which the guest can travel without end, over the defect's lowest form. The highest saddle over the guest's own element is the solution energy plus the barrier. The guest comes from hexagonal close-packed Ti. The host's formation energy takes its carbon from diamond. A relaxation volume is by how much the defect would swell the crystal at a fixed shape (which the bulk modulus also assumes), and directions are on the conventional cell's three axes.", "known_errors": "Interstitials' barriers in compounds haven't been checked against measurements. In tests, a final mesh 1.6 times as dense moved 9 barriers by 0.01 eV on average (0.4% of their size, and 0.03 eV at most), and 21 vacancies' formation energies by 0.03 eV on average (1.4% of their size, and 0.13 eV at most). Cells of twice the size moved 14 barriers by 0.09 eV on average (3.0% of their size, and 0.39 eV at most), and 12 vacancies' formation energies by 0.07 eV on average (2.3% of their size, and 0.29 eV at most). VASP in our DFT code's place moved 7 barriers by 0.01 eV on average (0.3% of their size, and 0.02 eV at most), and 4 vacancies' formation energies by 0.01 eV on average (0.3% of their size, and 0.02 eV at most). The search can miss a lower path or form. Of 53 routes that a test searched again, twice as hard and with other potentials, 4 ended with a saddle or a resting form over 0.1 eV lower, and 2 with one that much higher, by up to 23% of the barrier. ", "host": {"name": "hexagonal MoC", "structure": "WC type", "space_group": "P-6m2 (187)", "r²SCAN lattice constants, Å": [2.912, 2.912, 2.817], "r²SCAN bulk modulus, GPa": 365, "supercell": "128 sites, at least 11.27 Å from their images", "formation energy, eV per atom": {"r²SCAN": -0.21, "PBEsol": -0.23, "RPBE": -0.18, "optB86b-vdW": -0.23}, "r²SCAN mean Bader charges, e": {"Mo": 1.34, "C": -1.34}, "r²SCAN chemical potentials, in eV from the pure elements'": {"Mo-rich": {"Mo": 0.0, "C": -0.43}, "C-rich": {"Mo": -0.43, "C": 0.0}}}, "values": {"migration barrier, eV": {"r²SCAN": 2.11, "PBEsol": 2.22, "RPBE": 2.0, "optB86b-vdW": 2.02, "HSE06": 2.56}, "solution energy, eV": {"r²SCAN": 7.18, "PBEsol": 6.93, "RPBE": 7.06, "optB86b-vdW": 6.95}, "highest saddle over the guest's own element, eV": {"r²SCAN": 9.29, "PBEsol": 9.16, "RPBE": 9.06, "optB86b-vdW": 8.97}, "directions": "That barrier is for travel within the (0 0 1) plane or any equivalent.", "migration barrier in all three dimensions, eV": {"r²SCAN": 2.56, "PBEsol": 2.99, "RPBE": 2.63, "optB86b-vdW": 2.7}, "with the guest never resting on a host atom's site": {"lowest such form over the lowest of all, eV": {"r²SCAN": 0.05, "PBEsol": 0.0, "RPBE": 0.01, "optB86b-vdW": 0.0}, "migration barrier from that form, eV": {"r²SCAN": 2.06, "PBEsol": 2.22, "RPBE": 1.99, "optB86b-vdW": 2.02}}, "agreement": "r²SCAN, PBEsol, RPBE and optB86b-vdW put the migration barrier from 2.00 to 2.22 eV, a spread of 10% of r²SCAN's value."}, "rates": {"about": "Each is log₁₀ of a rate in s⁻¹, as ν exp(−E/kT) with that functional's energy. ν is 18 THz, the frequency in a sine-shaped well of the limiting hop's r²SCAN height, length and mass. That leaves out the entropy and the number of equivalent hops, which can add two or more decades, and an error of 0.1 eV is 0.75 decades at 400 °C.", "one interstitial's passages over the highest saddle": {"100 °C": {"r²SCAN": -15.2, "PBEsol": -16.8, "RPBE": -13.8, "optB86b-vdW": -14.0}, "400 °C": {"r²SCAN": -2.5, "PBEsol": -3.4, "RPBE": -1.7, "optB86b-vdW": -1.8}, "800 °C": {"r²SCAN": 3.4, "PBEsol": 2.8, "RPBE": 3.9, "optB86b-vdW": 3.8}}}, "the lowest form, in r²SCAN": {"form": "The guest is on a site of Mo, 0.34 Å from its centre. Empty or shared site: C (2.5 Å from the guest). An atom of C (2.2 Å from the guest) lies off the sites, 1.54 Å from an atom of C. An atom of Mo (2.3 Å from the guest) lies off the sites, 2.19 Å from an atom of C.", "guest's nearest atoms' distances, Å": {"C": [2.04, 2.1, 2.22, 2.29, 2.3, 2.33], "Mo": [2.31, 2.64]}, "guest's Bader charge, e": 1.53, "guest's Bader volume, Å³": 7.8, "guest's moment, μB": 0.0, "relaxation volume, Å³": 17.6, "atoms around the guest (x y z from it, Å)": "C 1.46 -0.63 -1.29; C -1.57 -0.62 -1.26; C 1.30 0.92 1.56; C 1.49 -0.60 1.63; C -0.11 1.95 -1.21; Mo -0.82 1.49 1.56; C -1.54 -0.62 1.63; Mo -0.08 0.26 -2.62; Mo 1.39 -2.30 0.20; Mo -1.54 -2.30 0.20; Mo 2.91 0.22 0.17; Mo -3.00 0.26 0.20; Mo 1.34 2.80 0.19; Mo -0.01 0.03 3.21; C -0.08 -3.12 -1.20; Mo -1.69 2.99 0.05"}, "the highest saddle, in r²SCAN": {"on a hop in which": "an atom of C moves 1.59 Å", "that atom's nearest atoms' distances, Å": {"Ti": [1.96], "Mo": [2.01, 2.02, 2.21, 2.22], "C": [2.33, 2.44]}, "guest's nearest atoms' distances, Å": {"C": [1.96, 1.98, 2.05], "Mo": [2.24, 2.24, 2.36, 2.36, 2.51, 2.51]}, "guest's Bader charge, e": 0.89, "guest's Bader volume, Å³": 7.9, "guest's moment, μB": 0.0, "relaxation volume, Å³": 18.9, "atoms around the guest (x y z from it, Å)": "C 1.94 0.29 -0.01; C -1.86 0.68 0.00; C -0.22 -2.04 0.00; Mo -0.29 1.61 1.53; Mo -0.29 1.61 -1.53; Mo 1.35 -1.22 1.50; Mo 1.35 -1.22 -1.50; Mo -1.72 -1.11 1.45; Mo -1.72 -1.11 -1.45; C 1.26 0.62 2.83; C 1.26 0.62 -2.83; C -0.22 3.16 0.00; C -1.69 0.62 2.84; C -1.69 0.62 -2.85; C 2.77 -2.00 0.00; Mo 2.77 1.45 1.42; Mo 2.77 1.45 -1.43; C -0.21 -1.94 2.84; C -0.21 -1.94 -2.84"}, "path": {"about": "Energies here are r²SCAN's with the quicker settings, over form A, which is the lowest with the final ones. These hops can be repeated without end, and each round advances the guest by 2.52 Å along [2 1 0] on average.", "forms": {"A": {"energy, eV": 0.0, "form": "The guest is on a site of Mo, 0.34 Å from its centre. Empty or shared site: C (2.5 Å from the guest). An atom of C (2.2 Å from the guest) lies off the sites, 1.54 Å from an atom of C. An atom of Mo (2.3 Å from the guest) lies off the sites, 2.19 Å from an atom of C."}, "B": {"energy, eV": 0.02, "form": "The guest lies off the sites, 0.83 Å from the nearest. Empty or shared site: C (0.8 Å from the guest). An atom of C (2.2 Å from the guest) lies off the sites, 1.62 Å from an atom of C."}, "C": {"energy, eV": 1.53, "form": "The guest lies off the sites, 1.67 Å from the nearest."}}, "hops": [{"from": "B", "to": "C", "in which": "an atom of C moves 1.59 Å", "top, eV": 2.05}, {"from": "C", "to": "B", "in which": "an atom of C moves 1.59 Å", "top, eV": 2.05}, {"from": "B", "to": "B", "in which": "the guest moves 1.42 Å", "top, eV": 1.46}]}, "run_times": ["r²SCAN relaxation of the perfect supercell, in our DFT code (128 atoms): 54 s on 16 vCPUs (AMD EPYC).", "r²SCAN single points at the full cutoff, on the fine mesh with a search for lower electronic states, and on the coarse mesh, in our DFT code (128 atoms): 450 s on 16 vCPUs (AMD EPYC).", "single points in PBEsol, RPBE, optB86b-vdW, in our DFT code (128 atoms): 96 s on 8 vCPUs (AMD EPYC).", "relaxations of a reference crystal or molecule in each functional, in our DFT code, 8 runs (1 to 8 atoms): 5 to 15 s each on 8 vCPUs (AMD EPYC).", "a search for forms and paths with the learned potential PET-OMat-S 1.0, which only proposes structures (129 atoms): 711 s on 8 vCPUs (Intel Xeon).", "a stretch of the search for the lowest path, which is many r²SCAN relaxations and elastic bands, in our DFT code (129 atoms): 553 s on one H100.", "r²SCAN single points at the full cutoff, on the fine mesh with a search for lower electronic states, and on the coarse mesh, in our DFT code, 4 runs (129 atoms): 32 to 51 s each on one H100.", "single points in PBEsol, RPBE, optB86b-vdW, in our DFT code (129 atoms): 25 s on one H100.", "single points in HSE06, in our DFT code (129 atoms): 50 s on one H100."]}